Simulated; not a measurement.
{"series": "Adsorption of HNMe2 on AlN(10-10)", "what_changes": "how the surface is ended", "about": "These values are gathered from the members' own records, and the series may have further members that aren't given here. A pair of members is compared in the methods that have both. The methods disagree on it if two put it in opposite orders, each by more than any stated margin, and it's otherwise too close to tell if one is within that margin. Signs are counted likewise. A percentage is null where the mean size is within the margin. Agreement between methods doesn't show that they're right.", "quantities": [{"quantity": "adsorption energy, in eV", "methods_and_checks": ["Plane-wave PAW DFT, with one adsorbate in a periodic slab's cell. A learned potential proposed the poses, r²SCAN+rVV10 relaxed the best, and the other functionals took its lowest structure, which they relaxed again on metals and left as it was elsewhere, so another form may be lower in them. Each value is for the lowest structure found in which the adsorbate stays whole, counted from the clean slab and the free adsorbate, and is negative for binding. A member that reacted in every start, or in effect in its lowest structure, is missing. Reactions weren't searched for and no barrier was calculated, so a member with no remark on a lower product may be only metastable too. Members can also differ in their cell, as each one's coverage shows, and unlike surfaces in their slab's thickness and in how fully they're ended."], "members": [{"member": "bare AlN(10-10)", "note": "1.1 per nm²; N bonded to the surface's Al at 1.99 Å, hydrogen-bonded; its class is unchecked against measurements", "r²SCAN+rVV10": -2.27, "rev-vdW-DF2": -2.11, "RPBE-D3": -2.07, "HSE06-D3": -2.33, "ωB97M-V": -2.3}, {"member": "AlN(10-10), with one F on each top Al and one H on each top N", "note": "1.1 per nm²; hydrogen-bonded; its class is unchecked against measurements", "r²SCAN+rVV10": -0.87, "rev-vdW-DF2": -0.79, "RPBE-D3": -0.79, "HSE06-D3": -0.87, "ωB97M-V": -0.82}, {"member": "AlN(10-10), with one NH₂ on each top Al and one H on each top N", "note": "1.1 per nm²; hydrogen-bonded; its class is unchecked against measurements", "r²SCAN+rVV10": -0.51, "rev-vdW-DF2": -0.47, "RPBE-D3": -0.5, "HSE06-D3": -0.53, "ωB97M-V": -0.5}, {"member": "AlN(10-10), with one OH on each top Al and one H on each top N", "note": "1.1 per nm²; hydrogen-bonded; counted from a metastable form of the clean slab; its class is unchecked against measurements", "r²SCAN+rVV10": -0.65, "rev-vdW-DF2": -0.63, "RPBE-D3": -0.6, "HSE06-D3": -0.67, "ωB97M-V": -0.59}], "agreement": {"margin": 0.05, "all methods": {"on_each_member's_sign": {"agree": 4, "disagree": 0}, "on_each_pair's_order": {"agree": 6, "disagree": 0}}, "rev-vdW-DF2 against r²SCAN+rVV10": {"on_each_member's_sign": {"agree": 4, "disagree": 0}, "on_each_pair's_order": {"agree": 6, "disagree": 0}, "mean_difference": 0.075, "mean_absolute_difference_as_percent_of_the_mean_size": 7.0, "mean_absolute_difference_in_changes_between_members_as_percent_of_their_mean_size": 8.4}, "RPBE-D3 against r²SCAN+rVV10": {"on_each_member's_sign": {"agree": 4, "disagree": 0}, "on_each_pair's_order": {"agree": 6, "disagree": 0}, "mean_difference": 0.085, "mean_absolute_difference_as_percent_of_the_mean_size": 7.9, "mean_absolute_difference_in_changes_between_members_as_percent_of_their_mean_size": 10.9}, "HSE06-D3 against r²SCAN+rVV10": {"on_each_member's_sign": {"agree": 4, "disagree": 0}, "on_each_pair's_order": {"agree": 6, "disagree": 0}, "mean_difference": -0.025, "mean_absolute_difference_as_percent_of_the_mean_size": 2.3, "mean_absolute_difference_in_changes_between_members_as_percent_of_their_mean_size": 3.3}, "ωB97M-V against r²SCAN+rVV10": {"on_each_member's_sign": {"agree": 4, "disagree": 0}, "on_each_pair's_order": {"agree": 6, "disagree": 0}, "mean_difference": 0.0225, "mean_absolute_difference_as_percent_of_the_mean_size": 3.5, "mean_absolute_difference_in_changes_between_members_as_percent_of_their_mean_size": 5.6}}}]}